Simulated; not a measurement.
{"formula": "SrGdSi4N7", "space_group": "P6_3mc", "property": "magnetic ground state among collinear orders", "method": {"name": "r²SCAN", "program": "dft", "known_error": "On compounds whose moments are Gd's in our tests, it told rightly whether a magnet has a net moment or is an antiferromagnet in 74 of 88, and gave a net moment to 14 of the 68 antiferromagnets. Its competing phases and elements may have used any of our builds. Put on one zero, their energies agreed within 0.13 meV per atom in nine of ten, but about one magnetic run in fifty ended in another state."}, "notes": ["The moments are spins alone, and a site's is that within a sphere whose radius is about 0.4 of its atom's shortest bond.", "The gap in r²SCAN is typically 20 to 30% too narrow, by our tests."], "caution": "Some of these results are doubtful; see the notes after them.", "structure": {"cell": {"a": 6.046, "c": 9.868}, "sites": [["Sr", "2b", "1/3", "2/3", 0], ["Gd", "2b", "1/3", "2/3", 0.3685], ["Si", "2a", 0, 0, 0.4457], ["Si", "6c", 0.1739, 0.8261, 0.6777], ["N", "2a", 0, 0, 0.2553], ["N", "6c", 0.1516, 0.8484, 0.5063], ["N", "6c", 0.4874, 0.5126, 0.7282]], "relaxed_in": "r²SCAN", "starting_structure": "a guess, made by putting other elements into another crystal's structure, and relaxing or resizing it with learned potentials"}, "values": {"magnetic_order": "ferromagnetic", "kind_of_order_is_decided_in_this_method": false, "net_moment_μB_per_formula_unit": 7.0, "magnetisation_T": 0.52, "site_moments_μB": {"Gd": 6.85}, "list_of_orders": [{"order": "spins opposed in 2/3 of the Gd–Gd pairs at 6.05 Å", "energy_meV_per_magnetic_atom": -0.2}, {"order": "spins opposed in 7/12 of the Gd–Gd pairs at 6.05 Å", "energy_meV_per_magnetic_atom": -0.2}, {"order": "spins opposed in half of the Gd–Gd pairs at 6.05 Å", "energy_meV_per_magnetic_atom": -0.2}, {"order": "spins opposed in 1/4 of the Gd–Gd pairs at 6.05 Å", "energy_meV_per_magnetic_atom": 0.0}, {"order": "parallel spins", "energy_meV_per_magnetic_atom": 0}]}, "ground_state": {"method": "r²SCAN", "program": "dft", "energy_above_hull_meV_per_atom": 26}, "notes_on_the_results": {"notes": ["By their coarse meshes of k-points, the list's energies can be several meV off.", "The lowest orders that were compared lie within 1 meV per magnetic atom of each other, so in this method the crystal would order only below about 10 K, if at all, unless other pairs of spins couple more strongly.", "The magnetic order is undecided, since the lowest states are too close to rank with confidence. One of them has opposed spins and no net moment, and the values are for another.", "This is the lowest state found from six collinear starts. The list's distances and energies, per Gd, are from rougher runs with fewer k-points, on the structure relaxed from parallel spins. The differences below zero are too small for those runs to tell, and the lowest had no final run. The gap depends on the order: in r²SCAN and on the same k-points, another state, with opposed spins and no net moment, has a gap that is 0.06 eV wider."]}}